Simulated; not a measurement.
{"reaction": "CuCp + CH3OH → CuH(CH3O)Cp", "what": "Oxidative addition in the gas: the metal inserts into the O–H bond of CH3OH.", "abbreviations": {"Cp": "cyclopentadienyl, C5H5"}, "about": "One reaction of two uncharged molecules in the gas. The first is a precursor for atomic layer or chemical vapour deposition, a fragment of one or the product of its earlier exchanges, and the other a co-reactant, etchant, by-product or radical that it may meet. Such reactions run where doses overlap, and are only analogues of those on a surface. The reaction was listed by rule, so the same pair may react faster in another way, and its molecules may never have been made. Each is taken as a monomer, though some, such as BH3 and many of Al's, dimerise. Formulas show which atoms are joined, and no multiple bonds.", "method": {"program": "PySCF 2.15.1, in Gaussian basis sets with density fitting. Elements beyond Kr have scalar-relativistic core potentials, and lighter ones no relativity.", "search": "The learned potential OrbMol-v2 searched each molecule's shapes, conformers and spins. It sought the path from random guesses with the bonds half made, and by drawing the free molecules together, and followed each saddle down on both sides. Isomers of one complex are taken to interconvert freely.", "structures": "The lowest few forms of each molecule and the lowest path's saddles were relaxed in ωB97X-D3(BJ), in def2-TZVP with def2-SVP on C and H. So were that path's intermediates, and the reactants' complex and the deepest one where the potential binds them by over 34 kJ/mol, in one whole spin. That functional also gave the harmonic vibrations (by finite differences), the dipoles, the Mayer bond orders and the Hirshfeld charges, whose free atoms are spherical, spin-restricted Hartree–Fock ones.", "energies": "Single points on those structures in def2-TZVPD, with no counterpoise correction. ωB97M-V is the main method, and each molecule has the spin that is lowest in it. Open shells are unrestricted, and so is a singlet saddle, pair's complex or molecule with a partly filled d shell, where ωB97X-D3(BJ) finds that lower. Those states were tested for stability only in that functional, from which the others start. The d⁰ molecules of Cr, Ru and Os were tested too, unless a doubt says otherwise, but are taken as open shells only where all four functionals prefer that by 8 kJ/mol or more, since exact exchange favours it. Other singlet molecules are restricted and untested. r²SCAN has no exact exchange, and usually puts barriers too low. Spin–orbit coupling is left out, but for the levels of free O, OH and halogen atoms, which are from separate first-order PBE0 runs in our DFT code.", "CCSD(T)": "On restricted Hartree–Fock orbitals with a frozen core, in def2-TZVPP, plus MP2's change on going to def2-QZVPP. It isn't extrapolated to a complete basis. Transition metals' outer s and p shells, and the d shells of Ga to Br and In to I, are correlated in these valence bases with no counterpoise correction, which overbinds their saddles and complexes (by up to 26 kJ/mol, or 39%, in a few tests in MP2).", "thermal_terms": "Ideal gases at 1 bar, of rigid rotors with unscaled harmonic vibrations, each in one conformer. The entropy of modes under about 100 cm⁻¹ is damped by Grimme's formula. All the methods share these terms.", "rates": "Transition-state theory from the free reactants over each saddle, with Eckart's tunnelling. That is in series with their meeting, as hard spheres 5 Å across, and with the products' parting, by detailed balance with such a meeting (or for a single product, with its falling apart at kT/h). They're forward rates, in the limit of high pressure, with any complex in a steady state. An error of 10 kJ/mol changes one eightfold at 300 °C. The shared entropies' error can be tenfold too, and isn't in the spread."}, "known_errors": ["Against measurements on small molecules, ωB97M-V missed three of our five marks. Its reaction enthalpies are off by 7 kJ/mol on average (8%) in 27 cases with no transition metal, which passed, and by 20 (24%) in 14 with one, which missed. Its 16 rates of abstraction are off threefold on average, which passed. Its 12 other rates are off twentyfold, and their changes between like cases by 106%, which missed. The worst are its only two of transition metals: Ti(NMe2)4 with NH3 is ten million times too slow, for no known reason, and Fe(CO)4 with H2, which changes spin, 20,000 times too fast. Its 20 activation energies are off by 7 kJ/mol (42%), which missed. In that order CCSD(T), which lacks that Ti case, is off by 6%, 16%, elevenfold, eightfold and 21%. Four more cases have no calculated rate. Nearly all the rates are of silanes and germanes, and none is of Mo, W, Ru, Rh or Ir, nor of an exchange between centres, a silylation, an addition to an oxo or a transfer of O.", "In 47 random cases with a rate, most of them small, a separate search from other random starts gave one over ten times higher in 1 (2%), by 300,000 times, and over ten times lower in 2.", "DFT refines only the potential's lowest saddle for a stage, unless that fails. "], "molecules": {"CuCp": {"spin": "singlet", "charges_e": ["Cu +0.42"], "dipole_D": 2.8, "symmetry_number": 5}, "CH3OH": {"spin": "singlet", "reacting_bonds": ["O–H 0.96 Å, order 0.98"], "charges_e": ["O -0.26"], "dipole_D": 1.78, "symmetry_number": 1}, "CuH(CH3O)Cp": {"spin": "singlet", "reacting_bonds": ["Cu–O 1.78 Å, order 0.87", "Cu–H 1.44 Å, order 0.79"], "charges_e": ["Cu +0.53"], "dipole_D": 2.66, "symmetry_number": 1}}, "the_parted_bond_in_the_product": "O–H 2.45 Å, order 0.05", "reaction_enthalpy_at_298_K_kJ_mol": {"ωB97M-V": 82.2, "PW6B95-D3(BJ)": 69.9, "PBE0-D3(BJ)": 57.6, "r²SCAN-D4": -19.5, "CCSD(T)": 41.4, "range": "101.7 kJ/mol, 188% of their mean size", "signs": "differ"}, "of_which_zero_point_kJ_mol": -4.8, "reaction_entropy_at_298_K_J_mol_K": -143.1, "ωB97M-V_reaction_free_energy_at_1_bar_kJ_mol": {"100 °C": 136.2, "200 °C": 151.3, "300 °C": 166.2, "400 °C": 181.0}, "paths": [{"whole_spin": "singlet", "tries": 160, "path": "The lowest found. A lower one may exist.", "stages": [{"imaginary_mode_cm-1": "715i", "enthalpy_over_the_free_reactants_at_298_K_kJ_mol": {"ωB97M-V": 94.6, "PW6B95-D3(BJ)": 83.9, "PBE0-D3(BJ)": 71.5, "r²SCAN-D4": 0.3, "CCSD(T)": 48.7, "range": "94.3 kJ/mol, 158% of their mean size", "signs": "too near zero to tell"}, "of_which_zero_point_kJ_mol": -8.3, "entropy_at_298_K_J_mol_K": -141.9, "parting": ["O–H 1.74 Å, order 0.14"], "forming": ["Cu–O 1.82 Å, order 0.83", "Cu–H 1.43 Å, order 0.67"], "charge_on_the_first_reactants_atoms_e": 0.27, "structure_Å": "Cu 0.00 0.00 0.00; C 1.56 0.72 1.39; H 2.54 0.25 1.46; C 1.23 1.86 0.63; H 1.91 2.43 -0.01; C -0.17 2.14 0.83; H -0.72 2.96 0.36; C -0.69 1.19 1.72; H -1.72 1.14 2.08; C 0.35 0.26 2.03; H 0.28 -0.57 2.73; C 0.69 -0.72 -2.54; H 1.17 -1.70 -2.34; H 0.31 -0.73 -3.58; H 1.46 0.06 -2.47; O -0.42 -0.47 -1.70; H -0.20 -1.39 -0.24"}], "lowest_complexes_found": [{"what": "the reactants' complex", "enthalpy_over_the_free_reactants_at_298_K_kJ_mol": {"ωB97M-V": -82.7, "PW6B95-D3(BJ)": -80.3, "PBE0-D3(BJ)": -86.4, "r²SCAN-D4": -105.6, "range": "25.3 kJ/mol, 29% of their mean size", "signs": "agree"}, "entropy_at_298_K_J_mol_K": -125.3, "parting": ["O–H 0.96 Å, order 0.94"], "forming": ["Cu–O 1.99 Å, order 0.38", "Cu–H 2.52 Å, order 0.00"], "charge_on_the_first_reactants_atoms_e": -0.17}]}], "rates": {"°C": [100, 200, 300, 400], "log10_rate_constant_cm3_per_molecule_and_s": {"ωB97M-V": [-27.0, -24.2, -22.3, -20.9], "PW6B95-D3(BJ)": [-25.5, -23.0, -21.3, -20.1], "PBE0-D3(BJ)": [-23.8, -21.6, -20.2, -19.1], "r²SCAN-D4": [-13.9, -13.8, -13.7, -13.6], "CCSD(T)": [-20.7, -19.2, -18.2, -17.4], "range": [13.1, 10.4, 8.6, 7.3]}, "ωB97M-V_log10_chance_per_collision": [-17.7, -14.9, -13.0, -11.7], "ωB97M-V_limited_at_300_°C_by": "a saddle", "ωB97M-V_tunnelling_factor_at_the_highest_saddle": [1.4, 1.2, 1.1, 1.1]}, "doubts": ["A single product has to lose its energy in collisions, so at a reactor's low pressure the rate can be far lower, or the product may fall apart in another way.", "Some of these results are doubtful; see the notes after them."], "notes_on_the_results": {"doubts": ["In ωB97X-D3(BJ) CuH(CH3O)Cp has a singlet form at least 161 kJ/mol lower, in which a new C–H bond has formed and a ligand has left the Cu, so it may not last."]}, "run_times": ["search over shapes, conformers and spins, with the learned potential OrbMol-v2, 3 runs (6 to 17 atoms): 12 to 93 s each on 4 vCPUs (AMD EPYC).", "ωB97X-D3(BJ) relaxations and vibrations, and single points in four functionals, in PySCF, 2 runs (11 to 17 atoms): 240 to 1,876 s each on 8 vCPUs (AMD EPYC).", "ωB97X-D3(BJ) relaxations and vibrations, and single points in four functionals, in PySCF (6 atoms): 31 s on 4 vCPUs (AMD EPYC).", "search for a reaction's path, with the learned potential OrbMol-v2, 2 runs (17 atoms): 277 to 394 s each on 16 vCPUs (AMD EPYC).", "ωB97X-D3(BJ) saddle search and vibrations, and single points in four functionals, in PySCF (17 atoms): 1,017 s on 8 vCPUs (AMD EPYC).", "ωB97X-D3(BJ) relaxation of a complex, its vibrations, and single points in four functionals, in PySCF (17 atoms): 1,236 s on 8 vCPUs (AMD EPYC).", "CCSD(T) in a triple-zeta basis, and MP2 in that and a quadruple-zeta one, in PySCF, 2 runs (17 atoms): 4,068 to 4,713 s each on 32 vCPUs (AMD EPYC, Intel Xeon).", "CCSD(T) in a triple-zeta basis, and MP2 in that and a quadruple-zeta one, in PySCF (11 atoms): 1,173 s on 16 vCPUs (AMD EPYC).", "CCSD(T) in a triple-zeta basis, and MP2 in that and a quadruple-zeta one, in PySCF (6 atoms): 21 s on 4 vCPUs (AMD EPYC)."]}